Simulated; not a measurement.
{"title": "O dissolved in Mo₃Si, between its sites and at its vacancies", "series": ["Light impurities in Mo₃Si, at Mo vacancies", "Light impurities in Mo₃Si, at Si vacancies", "Light impurities in Mo₃Si, between the sites", "O in silicides, at vacancies", "O in silicides, between the sites"], "method": "Plane-wave PAW DFT in VASP 6.6.1, in a neutral periodic cell of the ideal crystal, of fixed size, with no spin–orbit coupling. The supercells have no spin, though PBEsol tested the guest's main structures for a moment. The learned potentials PET-MAD-S 1.6 and PET-OMAD-S 1.0 proposed structures and shaped the optimiser's steps, and give none of the values. r²SCAN relaxed them with quicker settings: a coarse 2×2×2 k-mesh, a smearing of 0.2 eV, a cutoff of 400 eV, and softer PAW datasets, some with fewer semicore shells. Those also gave the guest's force constants, by central differences with the host held still. Its final energies are single points at 500 eV, with the recommended or harder datasets, on a 4×4×4 mesh in the coarse mesh's density (Harris's energy), extrapolated from a smearing of 0.1 eV to none. For those each structure was given any symmetry that it had within 0.1 Å, and stretched to those datasets' lattice, which was relaxed at 800 eV. r²SCAN+rVV10, PBEsol and RPBE gave single points at those structures on the coarse mesh, stretched to each one's own lattice (for r²SCAN+rVV10 only to first order, by the pressure), and take r²SCAN's correction for the mesh and its force constants. Each relaxed its own gases and elements.", "search": "Each potential relaxed the guest from starts all over the crystal and within 2.8 Å of each vacancy, and shook the lowest forms. Forms with a neighbour of another element in the vacancy, and the guest at that neighbour's site, were also sought. r²SCAN screened the unlike low ones by single points, and relaxed the likeliest. A lower form can be missed, and the guest meets no other defect or guest. Twenty random cases were searched again, harder and from another seed but with the same potentials. They gave no lower interstitial, and one trap that was 0.04 eV lower. ", "definitions": "A solution energy is that of putting one guest atom in the crystal, in the lowest form found, and is positive where that costs energy. It's static unless it has the zero-point energies, of the guest and the gas alone. At a vacancy the guest may take the empty site or lie beside it, and the removed atom joins its own pure element (body-centred cubic Mo; diamond-cubic Si), so those energies are lower in a crystal that is poor in that element, and the sites are not for one equilibrium. A binding energy is that gained when an interstitial guest meets a vacancy that is already there. A solubility is the guests per host atom in equilibrium with 1 bar of each named gas, for an ideal gas and guests that don't meet. Above about −2 it only says how far the guest's activity must fall for the solution to be dilute, and any compound that the guest forms with the host would cap it. Values at a temperature count the guest's own harmonic vibrations and its equivalent places, but not the host's vibrations, expansion, melting or changes of phase, which can be worth a decade or two. A relaxation volume is the defect's swelling of the crystal at a fixed shape: the rise in the cell's pressure times its volume, over the bulk modulus for an even scaling of the perfect crystal. A free crystal's can differ much where the crystal is anisotropic or its atoms shift under pressure, and a small one even in sign. The strain energy is roughly what the even swelling would release, and hasn't been taken off.", "known_errors": "We found no sound measurement for this sort of guest and host, so these values are unchecked. In tests, a still finer mesh moved solution and binding energies by up to 0.07 eV (6%) in eight cases, harder datasets at 600 eV by up to 0.04 eV (1%) in six, and a self-consistent density moved five solution energies by up to 0.03 eV (1%). Seventeen metals' vacancies were within 3% of a second program's. The fine mesh's own correction can be 0.6 eV (20 to 60%), so the other methods, which borrow it, aren't wholly independent. The cell's size wasn't tested. Relaxation volumes come from the coarse mesh, and were up to 12% off for five interstitials, and probably about 20% for copper's vacancy, though one doubtful test gave 50%.", "host": {"name": "Mo₃Si", "structure": "Cr₃Si type (A15)", "space_group": "Pm-3n (223)", "r²SCAN lattice constants, Å": [4.89, 4.89, 4.89], "r²SCAN bulk modulus, under a uniform stretch with no relaxation, GPa": 265, "supercell": "128 sites, about 14 Å or more from their images", "formation energy, eV per atom": {"r²SCAN": -0.33, "r²SCAN+rVV10": -0.34, "PBEsol": -0.37, "RPBE": -0.31}, "r²SCAN mean Bader charges, e": {"Mo": 0.2, "Si": -0.61}}, "forms": {"as an interstitial": {"solution energy, eV": {"from O₂ gas": {"static": {"r²SCAN": 0.59, "r²SCAN+rVV10": 0.51, "PBEsol": 0.54, "RPBE": 0.96}, "with zero-point energies": {"r²SCAN": 0.65, "r²SCAN+rVV10": 0.57, "PBEsol": 0.6, "RPBE": 1.03}}, "from H₂O, leaving H₂": {"static": {"r²SCAN": 3.07, "r²SCAN+rVV10": 3.0, "PBEsol": 3.17, "RPBE": 3.33}, "with zero-point energies": {"r²SCAN": 2.88, "r²SCAN+rVV10": 2.8, "PBEsol": 2.98, "RPBE": 3.15}}}, "agreement": "r²SCAN, r²SCAN+rVV10, PBEsol and RPBE put the static solution energy from O₂ gas from 0.51 to 0.96 eV, a spread of 76% of r²SCAN's value.", "log₁₀ of the solubility in this form": {"under O₂": {"100 °C": {"r²SCAN": -12.8, "r²SCAN+rVV10": -11.8, "PBEsol": -12.2, "RPBE": -18.0}, "400 °C": {"r²SCAN": -9.1, "r²SCAN+rVV10": -8.5, "PBEsol": -8.7, "RPBE": -11.9}, "800 °C": {"r²SCAN": -7.2, "r²SCAN+rVV10": -6.9, "PBEsol": -7.0, "RPBE": -9.1}}, "under H₂O and H₂": {"100 °C": {"r²SCAN": -41.1, "r²SCAN+rVV10": -40.1, "PBEsol": -42.5, "RPBE": -44.7}, "400 °C": {"r²SCAN": -23.6, "r²SCAN+rVV10": -23.0, "PBEsol": -24.4, "RPBE": -25.6}, "800 °C": {"r²SCAN": -15.3, "r²SCAN+rVV10": -14.9, "PBEsol": -15.8, "RPBE": -16.6}}}, "r²SCAN's lowest form": {"form": "The guest lies 1.3 Å from the nearest site, which is one of Si.", "guest's nearest atoms' distances, Å": {"Si": [1.67], "Mo": [2.01, 2.02, 2.02]}, "guest's Bader charge, e": -1.47, "guest's Bader volume, Å³": 8.4, "quanta of the guest's vibrations, meV": [57, 74, 89], "relaxation volume, Å³": 10.0, "strain energy of the fixed cell, eV": 0.04, "atoms around the guest (x y z from it, Å)": "Si -1.48 0.77 0.00; Mo 0.03 -2.01 0.00; Mo 1.41 0.62 -1.31; Mo 1.41 0.62 1.31; Mo -1.19 -0.66 2.51; Mo -1.19 -0.66 -2.51; Mo -2.40 -1.91 0.00; Mo 0.08 3.08 0.00; Mo 2.51 -1.88 0.00; Mo -1.16 1.80 -2.46; Mo -1.16 1.80 2.46; Si 1.29 -1.87 2.47; Si 1.29 -1.87 -2.47"}, "other low forms": [{"static energy over that form, eV": {"r²SCAN": 0.13, "r²SCAN+rVV10": 0.12, "PBEsol": 0.15, "RPBE": 0.15}, "in r²SCAN": {"form": "The guest lies 1.25 Å from the nearest site, which is one of Si.", "guest's nearest atoms' distances, Å": {"Si": [1.66], "Mo": [2.07, 2.07, 2.07]}, "guest's Bader charge, e": -1.49, "guest's Bader volume, Å³": 8.6, "quanta of the guest's vibrations, meV": [55, 55, 87], "relaxation volume, Å³": 9.5, "strain energy of the fixed cell, eV": 0.04, "atoms around the guest (x y z from it, Å)": "Si -0.96 -0.96 0.96; Mo -0.78 0.51 -1.85; Mo 0.51 1.85 0.78; Mo 1.85 -0.78 -0.51; Mo 1.78 -0.74 1.98; Mo -1.98 1.78 0.74; Mo -0.74 -1.98 -1.78; Si 1.75 1.75 -1.75; Mo -3.19 -0.74 -0.51; Mo -0.74 0.51 3.19; Mo 0.51 -3.19 0.74; Mo 2.94 1.75 0.73; Mo -0.73 2.94 -1.75; Mo 1.75 -0.73 -2.94"}}]}, "at the Mo vacancy": {"lone vacancy's formation energy, eV": {"r²SCAN": 2.24, "r²SCAN+rVV10": 2.35, "PBEsol": 2.36, "RPBE": 2.07}, "solution energy, with the making of the vacancy, eV": {"from O₂ gas": {"static": {"r²SCAN": 0.71, "r²SCAN+rVV10": 0.68, "PBEsol": 0.77, "RPBE": 1.01}, "with zero-point energies": {"r²SCAN": 0.73, "r²SCAN+rVV10": 0.7, "PBEsol": 0.8, "RPBE": 1.04}}, "from H₂O, leaving H₂": {"static": {"r²SCAN": 3.19, "r²SCAN+rVV10": 3.17, "PBEsol": 3.41, "RPBE": 3.38}, "with zero-point energies": {"r²SCAN": 2.96, "r²SCAN+rVV10": 2.94, "PBEsol": 3.19, "RPBE": 3.16}}}, "binding energy, eV": {"static": {"r²SCAN": 2.12, "r²SCAN+rVV10": 2.18, "PBEsol": 2.13, "RPBE": 2.02}, "with zero-point energies": {"r²SCAN": 2.16, "r²SCAN+rVV10": 2.21, "PBEsol": 2.16, "RPBE": 2.05}}, "agreement": "r²SCAN, r²SCAN+rVV10, PBEsol and RPBE put the static binding energy from 2.02 to 2.18 eV, a spread of 8% of r²SCAN's value.", "log₁₀ of the vacancies per host atom that would trap half of the guests": {"100 °C": {"r²SCAN": -29.7, "r²SCAN+rVV10": -30.5, "PBEsol": -29.8, "RPBE": -28.3}, "400 °C": {"r²SCAN": -16.8, "r²SCAN+rVV10": -17.2, "PBEsol": -16.8, "RPBE": -16.0}, "800 °C": {"r²SCAN": -10.8, "r²SCAN+rVV10": -11.1, "PBEsol": -10.8, "RPBE": -10.3}}, "in r²SCAN": {"form": "The guest lies 1.34 Å from the nearest site, which is one of Mo. Site with no atom of its own within 0.7 Å: Mo (1.3 Å from the guest).", "guest's nearest atoms' distances, Å": {"Si": [1.73], "Mo": [2.15, 2.15]}, "guest's Bader charge, e": -1.42, "guest's Bader volume, Å³": 10.3, "quanta of the guest's vibrations, meV": [42, 47, 63], "relaxation volume, Å³": -1.9, "strain energy of the fixed cell, eV": 0.0, "atoms around the guest (x y z from it, Å)": "Si -0.78 0.51 -1.46; Mo -0.69 -2.03 -0.06; Mo -1.74 0.43 1.20; Mo 1.77 -0.78 -1.27; Mo 1.81 1.69 -1.33; Si 1.77 -2.02 1.19; Mo 2.81 0.43 1.14; Mo -0.72 2.99 -0.06; Mo -0.69 -2.06 2.40; Mo -0.69 -2.02 -2.52; Mo -3.13 -0.78 -1.31; Si 1.71 2.83 1.14"}}, "at the Si vacancy": {"lone vacancy's formation energy, eV": {"r²SCAN": 3.72, "r²SCAN+rVV10": 3.86, "PBEsol": 3.92, "RPBE": 3.5}, "solution energy, with the making of the vacancy, eV": {"from O₂ gas": {"static": {"r²SCAN": 2.11, "r²SCAN+rVV10": 2.12, "PBEsol": 2.23, "RPBE": 2.28}, "with zero-point energies": {"r²SCAN": 2.15, "r²SCAN+rVV10": 2.16, "PBEsol": 2.27, "RPBE": 2.33}}, "from H₂O, leaving H₂": {"static": {"r²SCAN": 4.6, "r²SCAN+rVV10": 4.61, "PBEsol": 4.87, "RPBE": 4.65}, "with zero-point energies": {"r²SCAN": 4.38, "r²SCAN+rVV10": 4.4, "PBEsol": 4.66, "RPBE": 4.45}}}, "binding energy, eV": {"static": {"r²SCAN": 2.2, "r²SCAN+rVV10": 2.25, "PBEsol": 2.22, "RPBE": 2.18}, "with zero-point energies": {"r²SCAN": 2.22, "r²SCAN+rVV10": 2.27, "PBEsol": 2.24, "RPBE": 2.2}}, "agreement": "r²SCAN, r²SCAN+rVV10, PBEsol and RPBE put the static binding energy from 2.18 to 2.25 eV, a spread of 3% of r²SCAN's value.", "log₁₀ of the vacancies per host atom that would trap half of the guests": {"100 °C": {"r²SCAN": -30.6, "r²SCAN+rVV10": -31.3, "PBEsol": -30.9, "RPBE": -30.4}, "400 °C": {"r²SCAN": -17.3, "r²SCAN+rVV10": -17.6, "PBEsol": -17.5, "RPBE": -17.2}, "800 °C": {"r²SCAN": -11.1, "r²SCAN+rVV10": -11.3, "PBEsol": -11.2, "RPBE": -11.0}}, "in r²SCAN": {"form": "The guest lies 1.21 Å from the nearest site, which is one of Mo. Site with no atom of its own within 0.7 Å: Mo (1.2 Å from the guest). An atom of Mo (2.0 Å from the guest) stands on a site of Si.", "guest's nearest atoms' distances, Å": {"Mo": [2.04, 2.06, 2.07, 2.07]}, "guest's Bader charge, e": -1.15, "guest's Bader volume, Å³": 9.2, "quanta of the guest's vibrations, meV": [51, 60, 69], "relaxation volume, Å³": 3.5, "strain energy of the fixed cell, eV": 0.01, "atoms around the guest (x y z from it, Å)": "Mo -1.65 0.00 -1.20; Mo 1.72 0.00 1.13; Mo 0.80 1.27 -1.42; Mo 0.80 -1.27 -1.42; Si 0.70 -2.52 1.15; Si 0.70 2.52 1.15; Mo -2.78 0.00 1.13; Mo -1.77 -2.57 -0.10; Mo -1.77 2.57 -0.10; Si 3.17 0.00 -1.32"}}}, "run_times": ["a perfect crystal, relaxed in r²SCAN in VASP, 4 runs (1 to 8 atoms): 74 to 553 s each on 32 vCPUs (AMD EPYC, Intel Xeon).", "a perfect crystal, relaxed in PBEsol in VASP, 3 runs (1 to 8 atoms): 35 to 186 s each on 32 vCPUs (AMD EPYC).", "a perfect crystal, relaxed in RPBE in VASP, 3 runs (1 to 8 atoms): 33 to 226 s each on 32 vCPUs (AMD EPYC, Intel Xeon).", "a perfect crystal, relaxed in r²SCAN+rVV10 in VASP, 3 runs (1 to 8 atoms): 50 to 246 s each on 32 vCPUs (AMD EPYC).", "a reference gas, relaxed in r²SCAN in VASP, with its vibrations, 3 runs (2 to 3 atoms): 197 to 478 s each on 16 vCPUs (AMD EPYC).", "a reference gas, relaxed in PBEsol in VASP, with its vibrations, 3 runs (2 to 3 atoms): 195 to 297 s each on 16 vCPUs (AMD EPYC, Intel Xeon).", "a reference gas, relaxed in RPBE in VASP, with its vibrations, 3 runs (2 to 3 atoms): 90 to 297 s each on 16 vCPUs (AMD EPYC, Intel Xeon).", "a reference gas, relaxed in r²SCAN+rVV10 in VASP, with its vibrations, 3 runs (2 to 3 atoms): 550 to 1,077 s each on 16 vCPUs (AMD EPYC).", "single points in r²SCAN and r²SCAN+rVV10 in VASP, with Bader charges by critic2, and r²SCAN's levels on the fine mesh, 8 runs (127 to 129 atoms): 4,302 to 14,962 s each on 32 vCPUs (AMD EPYC, Intel Xeon).", "a PBEsol single point in VASP, on the coarse mesh, 8 runs (127 to 129 atoms): 1,160 to 1,870 s each on 16 vCPUs (AMD EPYC, Intel Xeon).", "a RPBE single point in VASP, on the coarse mesh, 8 runs (127 to 129 atoms): 1,435 to 3,008 s each on 16 vCPUs (AMD EPYC, Intel Xeon).", "a search for forms and paths with the learned potential PET-MAD-S 1.6, which only proposes structures (129 atoms): 1,612 s on 8 vCPUs (AMD EPYC).", "a search for forms and paths with the learned potential PET-OMAD-S 1.0, which only proposes structures (129 atoms): 1,227 s on 8 vCPUs (AMD EPYC).", "the choice of the next runs, with any further paths from the learned potential PET-MAD-S 1.6, 4 runs: 2 to 4 s each on 4 vCPUs (AMD EPYC, Intel Xeon).", "a r²SCAN single point in VASP, to screen a proposed structure, 25 runs (127 to 129 atoms): 835 to 2,507 s each on 16 vCPUs (AMD EPYC, Intel Xeon).", "a r²SCAN relaxation in VASP, with the guest's force constants, 10 runs (128 to 129 atoms): 3,467 to 12,472 s each on 32 vCPUs (AMD EPYC, Intel Xeon).", "a r²SCAN search for a saddle in VASP, with the guest's force constants and a descent to its ends (129 atoms): 9,850 s on 32 vCPUs (AMD EPYC).", "PBEsol single points in VASP, with and without spin, 4 runs (128 to 129 atoms): 2,819 to 5,988 s each on 16 vCPUs (AMD EPYC, Intel Xeon).", "a search for single sites' forms with the learned potential PET-MAD-S 1.6, which only proposes structures, 2 runs (127 atoms): 333 to 623 s each on 4 vCPUs (AMD EPYC).", "a search for single sites' forms with the learned potential PET-OMat-S 1.0, which only proposes structures, 2 runs (127 atoms): 167 to 230 s each on 4 vCPUs (AMD EPYC).", "a r²SCAN relaxation in VASP, 2 runs (127 atoms): 2,171 to 2,423 s each on 32 vCPUs (AMD EPYC).", "a search for the guest's forms at a vacancy with the learned potential PET-MAD-S 1.6, which only proposes structures, 4 runs (128 atoms): 333 to 602 s each on 8 vCPUs (AMD EPYC).", "a search for the guest's forms at a vacancy with the learned potential PET-OMAD-S 1.0, which only proposes structures, 2 runs (128 atoms): 138 to 143 s each on 8 vCPUs (AMD EPYC)."]}